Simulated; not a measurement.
{"formula": "FrAcSe2", "space_group": "R-3m", "property": "Bader charges", "method": {"name": "r²SCAN+rVV10, with Bader's analysis of the density", "program": "our DFT code", "known_error": "In our tests on over 100 crystals, our DFT code's and VASP's mean charges of an element differed by 0.01 e in the median, and by about 0.3 e at most, in perchlorates, where our DFT code's match a calculation with all the electrons."}, "notes": ["A Bader charge is not an oxidation state: in a salt it's usually smaller, and in an alloy it also counts how the atoms share the space.", "Our own script averages the atoms' charges, and gives any maximum of the density on a bond between two like atoms of a non-metal or metalloid to those atoms.", "The values leave out spin–orbit coupling.", "The remaining notes are on the crystal's structure and ground state.", "Nearly all the compounds of Fr from which the hull is built are copies of like elements' compounds, so a missing competing phase is likelier than usual.", "The gap in r²SCAN+rVV10 is typically 20 to 30% too narrow, by our tests.", "With spin–orbit coupling a gap in r²SCAN+rVV10 is usually too narrow, so it needn't be nearer the real one than the gap without."], "values": {"mean_charges_e": {"Fr": 0.78, "Ac": 2.01, "Se": -1.4}, "mean_basin_volumes_Å3": {"Fr": 44.7, "Ac": 26.5, "Se": 42.6}}, "structure": {"cell": {"a": 4.605, "c": 25.56}, "sites": [["Fr", "3a", 0, 0, 0], ["Ac", "3b", 0, 0, 0.5], ["Se", "6c", 0, 0, 0.2314]], "relaxed_in": "r²SCAN+rVV10", "starting_structure": "a guess, made by putting other elements into another crystal's structure, with its cell estimated from like compounds, by learned potentials and a fit to DFT's volumes"}, "ground_state": {"method": "r²SCAN+rVV10", "program": "our DFT code", "energy_above_hull_meV_per_atom": 0, "magnetic_order": "none"}, "run_times": {"this_property": ["Our DFT code, r²SCAN+rVV10 single point with Bader charges (4 atoms, 256 k-points): 13 s on 4 vCPUs (AMD EPYC)."]}}